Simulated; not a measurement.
{"formula": "Ti6InSi", "space_group": "P-6m2", "property": "orbital make-up of the electronic states", "method": {"name": "r²SCAN, with Löwdin's projections of the states", "program": "our DFT code", "known_error": "In our tests on 61 crystals, our DFT code and VASP agreed within 0.05 eV on a centre and 1 point on a share nine times in ten, but another choice of orbitals often changes a share by 10 to 60% of itself, and typically moves a centre by 0.1 eV, or by 0.3 for an early metal's d and 0.7 for a metal's p."}, "notes": ["Our DFT code projects the states on free atoms' orbitals, made orthogonal by Löwdin's method, and our own script averages over energy, so counts and shares are approximate.", "A shell's centre is the mean energy of the middle 80% of its filled states, over all its element's atoms, and its marks are the means around their 10% and 90% points. Its count includes its share of the bonds, so a formally empty shell has one too.", "Energies are from the Fermi level, and states are counted down to −17 eV. A shell may have gaps between its marks, so its centre is a mean and needn't be a level. Weight in a distant band can pull a mark far out, and the centre too.", "Densities of states are of both spins, and are converged to about 5%, except beside narrow peaks and in dips. Those at the Fermi level are averaged over about 0.1 eV, so beside a steep edge they take in its tail.", "The rest of the states lies in shells that aren't named, such as most elements' outer s, or in no orbital, as between the atoms. Most metals' empty p shells aren't projected on, so their neighbours' counts and shares take in part of that weight.", "These states are calculated without spin–orbit coupling, which would split In 5p."], "caution": "The crystal's structure or ground state is in some doubt; see the notes after the results.", "structure": {"cell": {"a": 5.76, "c": 4.653}, "sites": [["Ti", "3j", 0.4945, 0.5055, 0], ["Ti", "3k", 0.8325, 0.1675, 0.5], ["In", "1a", 0, 0, 0], ["Si", "1d", "1/3", "2/3", 0.5]], "relaxed_in": "r²SCAN", "starting_structure": "a guess, made by putting other elements into a known structure and scaling its cell"}, "values": {"filled_shells": {"Ti 3d": {"electrons_per_atom": 2.9, "centre_eV": -1.37, "lower_mark_eV": -3.5, "upper_mark_eV": -0.4}, "In 5s": {"electrons_per_atom": 1.2, "centre_eV": -6.69, "lower_mark_eV": -7.4, "upper_mark_eV": -3.8}, "In 5p": {"electrons_per_atom": 2.8, "centre_eV": -2.7, "lower_mark_eV": -4.7, "upper_mark_eV": -1.1}, "Si 3p": {"electrons_per_atom": 3.3, "centre_eV": -3.2, "lower_mark_eV": -4.6, "upper_mark_eV": -1.6}}, "states_at_the_fermi_level_per_eV_per_atom": 0.64, "mean_states_per_eV_per_atom_in_ranges_from_the_fermi_level": {"−1.5 to 0 eV": 0.95, "−0.3 to 0 eV": 0.51, "0 to 0.3 eV": 0.99, "0 to 1.5 eV": 1.1}, "shares_at_the_fermi_level_percent": {"Ti 3d": 84, "In 5p": 6, "Si 3p": 4, "the rest": 7}, "states_at_the_fermi_level_per_eV_per_atom_of_its_element": {"Ti 3d": 0.72, "In 5s": 0.006, "In 5p": 0.29, "Si 3p": 0.19}}, "ground_state": {"method": "r²SCAN", "program": "our DFT code", "energy_above_hull_meV_per_atom": 69, "magnetic_order": "antiferromagnetic", "kind_of_order_is_decided_in_this_method": false}, "notes_on_the_results": {"notes": ["Within 1.5 eV of the Fermi level the density of states, per eV and atom and averaged over about 0.1 eV, is highest (1.84) at +0.60 eV. It stays above half of that from +0.12 to +0.83 eV. Within 1.5 eV of the Fermi level it is lowest (0.39) at −1.25 eV.", "The remaining notes are on the crystal's structure and ground state.", "The magnetic order is undecided, since the lowest states are too close to rank with confidence. Only some starts reach its moments, and DFT often gives such a metal moments that the real one lacks, so this one's may not be real."]}, "run_times": {"this_property": ["Our DFT code, r²SCAN single point with density of states (16 atoms, 192 k-points, 1,176-point k-mesh for the density of states, spin-polarised): 4.9 min on 16 vCPUs (AMD EPYC)."]}}